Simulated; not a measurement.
{"series": "Adsorption of the disubstituted silanes, SiH2X2, on bare GaN(10-10)", "what_changes": "the group X", "about": "These values are gathered from the members' own records, and the series may have further members that aren't given here. A pair of members is compared in the methods that have both. The methods disagree on it if two put it in opposite orders, each by more than any stated margin, and it's otherwise too close to tell if one is within that margin. Signs are counted likewise. A percentage is null where the mean size is within the margin. Agreement between methods doesn't show that they're right.", "quantities": [{"quantity": "adsorption energy, in eV", "methods_and_checks": ["Plane-wave PAW DFT, with one adsorbate in a periodic slab's cell. A learned potential proposed the poses, r²SCAN+rVV10 relaxed the best, and the other functionals took its lowest structure, which they relaxed again on metals and left as it was elsewhere, so another form may be lower in them. Each value is for the lowest structure found in which the adsorbate stays whole, counted from the clean slab and the free adsorbate, and is negative for binding. A member that reacted in every start, or in effect in its lowest structure, is missing. Reactions weren't searched for and no barrier was calculated, so a member with no remark on a lower product may be only metastable too. Members can also differ in their cell, as each one's coverage shows, and unlike surfaces in their slab's thickness and in how fully they're ended."], "members": [{"member": "SiH2Cl2", "note": "1.0 per nm²; Cl partly bonded to the surface's Ga at 2.75 Å; the search also met a lower product of a reaction, at -3.29 eV in r²SCAN+rVV10; its class is unchecked against measurements", "r²SCAN+rVV10": -0.75, "rev-vdW-DF2": -0.61, "RPBE-D3": -0.56, "HSE06-D3": -0.86, "ωB97M-V": -0.8}, {"member": "SiH2I2", "note": "1.0 per nm²; I bonded to the surface's Ga at 3.00 Å; the search also met a lower product of a reaction, at -3.57 eV in r²SCAN+rVV10; its class is unchecked against measurements", "r²SCAN+rVV10": -1.03, "rev-vdW-DF2": -0.89, "RPBE-D3": -0.94, "HSE06-D3": -1.32, "ωB97M-V": -1.08}, {"member": "SiH2(NEt2)2", "note": "0.6 per nm²; Si bonded to the surface's N at 1.76 Å, with 2 Si–N bonds much stretched; its class is unchecked against measurements; its own record has a doubt", "r²SCAN+rVV10": -3.84, "rev-vdW-DF2": -3.37, "RPBE-D3": -3.36, "HSE06-D3": -4.07, "ωB97M-V": -4.04}, {"member": "SiH2(NHtBu)2", "note": "0.6 per nm²; Si bonded to the surface's N at 1.77 Å, with 1 Si–N bond much stretched; its class is unchecked against measurements; its own record has a doubt", "r²SCAN+rVV10": -3.82, "rev-vdW-DF2": -3.39, "RPBE-D3": -3.42, "HSE06-D3": -4.12, "ωB97M-V": -4.0}], "agreement": {"margin": 0.05, "all methods": {"on_each_member's_sign": {"agree": 4, "disagree": 0}, "on_each_pair's_order": {"agree": 5, "disagree": 0, "too_close_to_tell": 1}}, "rev-vdW-DF2 against r²SCAN+rVV10": {"on_each_member's_sign": {"agree": 4, "disagree": 0}, "on_each_pair's_order": {"agree": 5, "disagree": 0, "too_close_to_tell": 1}, "mean_difference": 0.295, "mean_absolute_difference_as_percent_of_the_mean_size": 12.5, "mean_absolute_difference_in_changes_between_members_as_percent_of_their_mean_size": 10.6}, "RPBE-D3 against r²SCAN+rVV10": {"on_each_member's_sign": {"agree": 4, "disagree": 0}, "on_each_pair's_order": {"agree": 5, "disagree": 0, "too_close_to_tell": 1}, "mean_difference": 0.29, "mean_absolute_difference_as_percent_of_the_mean_size": 12.3, "mean_absolute_difference_in_changes_between_members_as_percent_of_their_mean_size": 11.4}, "HSE06-D3 against r²SCAN+rVV10": {"on_each_member's_sign": {"agree": 4, "disagree": 0}, "on_each_pair's_order": {"agree": 5, "disagree": 0, "too_close_to_tell": 1}, "mean_difference": -0.233, "mean_absolute_difference_as_percent_of_the_mean_size": 9.9, "mean_absolute_difference_in_changes_between_members_as_percent_of_their_mean_size": 5.2}, "ωB97M-V against r²SCAN+rVV10": {"on_each_member's_sign": {"agree": 4, "disagree": 0}, "on_each_pair's_order": {"agree": 5, "disagree": 0, "too_close_to_tell": 1}, "mean_difference": -0.12, "mean_absolute_difference_as_percent_of_the_mean_size": 5.1, "mean_absolute_difference_in_changes_between_members_as_percent_of_their_mean_size": 4.8}}}]}